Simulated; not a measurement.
{"formula": "Mg2Ni2Al", "space_group": "C2/c", "property": "orbital make-up of the electronic states", "method": {"name": "r²SCAN, with Löwdin's projections of the states", "program": "our DFT code", "known_error": "In our tests on 61 crystals, our DFT code and VASP agreed within 0.05 eV on a centre and 1 point on a share nine times in ten, but another choice of orbitals often changes a share by 10 to 60% of itself, and typically moves a centre by 0.1 eV, or by 0.3 for an early metal's d and 0.7 for a metal's p."}, "notes": ["Our DFT code projects the states on free atoms' orbitals, made orthogonal by Löwdin's method, and our own script averages over energy, so counts and shares are approximate.", "A shell's centre is the mean energy of the middle 80% of its filled states, over all its element's atoms, and its marks are the means around their 10% and 90% points. Its count includes its share of the bonds, so a formally empty shell has one too.", "Energies are from the Fermi level, and states are counted down to −12 eV, or −17 for Al 3p. A shell may have gaps between its marks, so its centre is a mean and needn't be a level. Weight in a distant band can pull a mark far out, and the centre too.", "Densities of states are of both spins, and are converged to about 5%, except beside narrow peaks and in dips. Those at the Fermi level are averaged over about 0.1 eV, so beside a steep edge they take in its tail.", "The rest of the states lies in shells that aren't named, such as most elements' outer s, or in no orbital, as between the atoms. Most metals' empty p shells aren't projected on, so their neighbours' counts and shares take in part of that weight."], "values": {"filled_shells": {"Ni 3d": {"electrons_per_atom": 9.0, "centre_eV": -1.85, "lower_mark_eV": -3.0, "upper_mark_eV": -0.9}, "Al 3p": {"electrons_per_atom": 3.0, "centre_eV": -3.28, "lower_mark_eV": -5.7, "upper_mark_eV": -0.7}}, "states_at_the_fermi_level_per_eV_per_atom": 0.33, "mean_states_per_eV_per_atom_in_ranges_from_the_fermi_level": {"−1.5 to 0 eV": 0.99, "−0.3 to 0 eV": 0.38, "0 to 0.3 eV": 0.32, "0 to 1.5 eV": 0.34}, "shares_at_the_fermi_level_percent": {"Ni 3d": 42, "Al 3p": 30, "the rest": 28}, "states_at_the_fermi_level_per_eV_per_atom_of_its_element": {"Ni 3d": 0.35, "Al 3p": 0.49}}, "structure": {"cell": {"a": 8.835, "b": 5.032, "c": 7.043, "beta": 103.99}, "sites": [["Mg", "8f", 0.1509, 0.1404, 0.1492], ["Ni", "8f", 0.1337, 0.359, 0.5021], ["Al", "4e", 0, 0.6394, 0.25]], "relaxed_in": "r²SCAN", "starting_structure": "a guess, made by putting other elements into a known structure and scaling its cell"}, "ground_state": {"method": "r²SCAN", "program": "our DFT code", "energy_above_hull_meV_per_atom": 94, "magnetic_order": "none"}, "notes_on_the_results": {"notes": ["Within 1.5 eV of the Fermi level the density of states, per eV and atom and averaged over about 0.1 eV, is highest (2.39) at the lower end of that range. Within 1.5 eV of the Fermi level it is lowest (0.28) at +0.95 eV."]}, "run_times": {"this_property": ["Our DFT code, r²SCAN single point with density of states (10 atoms, 320 k-points, 2,250-point k-mesh for the density of states): 17 s on 16 vCPUs (AMD EPYC)."]}}